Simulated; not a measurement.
{"formula": "Sr3AgPtO6", "space_group": "R-3c", "property": "dielectric response", "method": {"name": "PBEsol+U (U = 5 eV on Ag and 2.5 eV on Pt) perturbation theory, at 0 K", "program": "dft", "known_error": "In our tests of PBEsol on magnetic insulators, nearly all with a U, the electronic permittivity was typically 17% above the measured one (17 crystals, whose mean errors ran from 5 to 40%), and the static one typically 15% off, mostly too high, and at worst by about 43% (19, many measured at room temperature), but no tested crystal had a moment on a 4d or 5d metal."}, "notes": ["HSE06, or a U, can also open a gap in a crystal that is really a metal, and an insulator's response then doesn't apply to it.", "The remaining notes are on the crystal's structure and ground state.", "Without a U, r²SCAN can turn an insulating oxide or halide with moments into a metal.", "r²SCAN can give a metal moments that are too large, or that the real one lacks, and can choose the wrong order."], "caution": "Some of these results are doubtful; see the notes after them.", "values": {"static_permittivity": null, "electronic_permittivity": null, "ionic_permittivity": null, "refractive_index": null, "principal_refractive_indices": null, "birefringence": null, "reflectance_below_the_gap": null, "electronic_polarisability_Å3_per_formula_unit": null, "static_permittivity_tensor": null, "electronic_permittivity_tensor": null, "born_charges_e": null, "infrared_active_frequencies_cm-1": null, "permittivity_that_each_adds": null, "other_optical_frequencies_cm-1": null, "highest_polar_longitudinal_frequency_cm-1": null}, "structure": {"cell": {"a": 9.561, "c": 11.875}, "sites": [["Ag", "6a", 0, 0, 0.25], ["Sr", "18e", 0.3589, 0, 0.25], ["Pt", "6b", 0, 0, 0], ["O", "36f", 0.0213, 0.1794, 0.3998]], "relaxed_in": "r²SCAN", "starting_structure": "a guess, made by putting other elements into another crystal's structure, and relaxing or resizing it with learned potentials"}, "ground_state": {"method": "r²SCAN", "program": "dft", "energy_above_hull_meV_per_atom": 0, "magnetic_order": "antiferromagnetic", "kind_of_order_is_decided_in_this_method": false}, "notes_on_the_results": {"notes": ["No permittivity is given. In r²SCAN the gap is under 0.3 eV, so the crystal was relaxed again in PBEsol+U, with a U of 5 eV on Ag and 2.5 eV on Pt. These results are for that crystal, and the structure that is given is the one from which it began. The new cell is 1.7% smaller. In PBEsol+U the crystal has no gap, so it screens a steady field completely.", "The crystal has no gap in r²SCAN, and a separate run found one of 0.32 eV in HSE06. That gap is without spin–orbit coupling, which could narrow or close it.", "The remaining notes are on the crystal's structure and ground state.", "The magnetic order is undecided, since the lowest states are too close to rank with confidence.", "The ground state's Fermi level lies about 0.3 eV below a gap of about 2.5 eV, with 4 holes between them for every 44 atoms.", "The moments vanish in a run with spin–orbit coupling, so the magnetic order that is given may exist only without it."]}, "run_times": {"this_property": ["PBEsol+U single point, 3 runs: from 14 s (44 atoms, 16 k-points, spin-polarised) to 30 s (44 atoms, 144 k-points) on 16 vCPUs (AMD EPYC), summing to 64 s.", "PBEsol+U relaxation, 2 runs (44 atoms, 72 k-points, spin-polarised, 6 steps): 76 to 90 s each on 16 vCPUs (AMD EPYC).", "PBEsol+U single point with band energies (22 atoms, 288 k-points, bands at 216 k-points): 38 s on 16 vCPUs (AMD EPYC).", "Together these used 71 vCPU-minutes."]}}